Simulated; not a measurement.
{"formula": "Cm4Se7S", "space_group": "P1", "property": "Bader charges", "method": {"name": "r²SCAN, with Bader's analysis of the density", "program": "our DFT code", "known_error": "In our tests on over 100 crystals, our DFT code's and VASP's mean charges of an element differed by 0.01 e in the median, and by about 0.3 e at most, in perchlorates, where our DFT code's match a calculation with all the electrons."}, "notes": ["Sites are numbered by element in the order of the structure's list, and are given only where an element's atoms differ by 0.05 e or more.", "A Bader charge is not an oxidation state: in a salt it's usually smaller, and in an alloy it also counts how the atoms share the space.", "Our own script averages the atoms' charges, and gives any maximum of the density on a bond between two like atoms of a non-metal or metalloid to those atoms.", "The values leave out spin–orbit coupling.", "The remaining notes are on the crystal's structure and ground state.", "Nearly all the compounds of Cm from which the hull is built are copies of like elements' compounds, so a missing competing phase is likelier than usual.", "r²SCAN can choose the wrong magnetic order, or give one to a crystal that really has none."], "caution": "The crystal's structure or ground state is in some doubt; see the notes after the results.", "structure": {"cell": {"a": 4.13, "b": 8.326, "c": 8.355, "alpha": 90.15, "beta": 90.03, "gamma": 89.95}, "sites": [["Cm", "1a", 0, 0, 0], ["Cm", "1a", 0.0499, 0.4997, 0.0101], ["Cm", "1a", 0.4845, 0.7613, 0.5611], ["Cm", "1a", 0.5605, 0.249, 0.5601], ["Se", "1a", 0.0313, 0.5016, 0.6524], ["Se", "1a", 0.0909, 0.2445, 0.2868], ["Se", "1a", 0.4599, 0.0077, 0.2802], ["Se", "1a", 0.5145, 0.753, 0.9146], ["Se", "1a", 0.5306, 0.2513, 0.9145], ["Se", "1a", 0.583, 0.5099, 0.2829], ["Se", "1a", 0.951, 0.7474, 0.2862], ["S", "1a", 0.0114, 0.0008, 0.6511]], "relaxed_in": "r²SCAN", "starting_structure": "a guess, made by putting other elements into another crystal's structure, with its cell estimated from like compounds, by learned potentials and a fit to DFT's volumes"}, "values": {"mean_charges_e": {"Cm": 1.79, "Se": -0.84, "S": -1.26}, "charges_of_unlike_sites_e": {"Se1": -1.18, "Se2": -0.6, "Se3": -0.58, "Se4": -1.18, "Se5": -1.18, "Se6": -0.59, "Se7": -0.59}, "mean_basin_volumes_Å3": {"Cm": 19.5, "Se": 26.1, "S": 26.9}}, "ground_state": {"method": "r²SCAN", "program": "our DFT code", "energy_above_hull_meV_per_atom": 8, "magnetic_order": "antiferromagnetic"}, "notes_on_the_results": {"notes": ["The remaining notes are on the crystal's structure and ground state.", "In r²SCAN, a gap as narrow as this crystal's is often half the real one, or less."]}, "run_times": {"this_property": ["Our DFT code, r²SCAN single point with Bader charges (24 atoms, 144 k-points, spin-polarised): 27 min on 16 vCPUs (Intel Xeon)."]}}